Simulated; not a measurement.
{"formula": "Cs3PaS8", "space_group": "I-42m", "property": "orbital make-up of the electronic states", "method": {"name": "r²SCAN+rVV10, with Löwdin's projections of the states", "program": "our DFT code", "known_error": "In our tests on 61 crystals, our DFT code and VASP agreed within 0.05 eV on a centre and 1 point on a share nine times in ten, but another choice of orbitals often changes a share by 10 to 60% of itself, and typically moves a centre by 0.1 eV, or by 0.3 for an early metal's d and 0.7 for a metal's p."}, "notes": ["Our DFT code projects the states on free atoms' orbitals, made orthogonal by Löwdin's method, and our own script averages over energy, so counts and shares are approximate.", "A shell's centre is the mean energy of the middle 80% of its filled states, over all its element's atoms, and its marks are the means around their 10% and 90% points. Its count includes its share of the bonds, so a formally empty shell has one too.", "Energies are from the valence-band top, and states are counted down to −12 eV, or −17 for Cs 5p, Pa 6d and S 3p. A shell may have gaps between its marks, so its centre is a mean and needn't be a level. Weight in a distant band can pull a mark far out, and the centre too.", "In reality the 5f states of Pa are much changed by spin–orbit coupling and by correlation, which are left out, so their figures are only a rough guide.", "The shares of the highest filled and the lowest empty state are means over any states that are degenerate with them. Those within 0.3 eV can differ, since a flatter band nearby can outweigh that state.", "The rest of the states lies in shells that aren't named, such as most elements' outer s, or in no orbital, as between the atoms. Most metals' empty p shells aren't projected on, so their neighbours' counts and shares take in part of that weight.", "The empty d shell of Cs isn't projected on, so the other atoms' shares take in part of that weight.", "The d shell of Pa is wide enough to take in part of the neighbours' states, so its weight in the filled states can be too high.", "These states are calculated without spin–orbit coupling, which would split Cs 5p.", "The remaining notes are on the crystal's structure and ground state.", "Few compounds of Pa have been made, so a missing competing phase is likelier than usual.", "The gap in r²SCAN+rVV10 is typically 20 to 30% too narrow, by our tests.", "With spin–orbit coupling a gap in r²SCAN+rVV10 is usually too narrow, so it needn't be nearer the real one than the gap without."], "values": {"filled_shells": {"Cs 5p": {"electrons_per_atom": 6.0, "centre_eV": -8.0, "lower_mark_eV": -8.3, "upper_mark_eV": -7.5}, "Pa 6d": {"electrons_per_atom": 2.8, "centre_eV": null, "lower_mark_eV": null, "upper_mark_eV": -1.2}, "Pa 5f": {"electrons_per_atom": 1.7, "centre_eV": -1.51, "lower_mark_eV": -4.8, "upper_mark_eV": -0.5}, "S 3p": {"electrons_per_atom": 4.4, "centre_eV": -2.69, "lower_mark_eV": -5.7, "upper_mark_eV": -0.5}}, "shares_within_0.3_eV_of_the_valence_band_top_percent": {"S 3p": 95, "Pa 5f": 2, "Pa 6d": 1, "the rest": 3}, "shares_within_0.3_eV_of_the_conduction_band_bottom_percent": {"Pa 5f": 83, "S 3p": 12, "Pa 6d": 1, "the rest": 3}, "shares_of_the_highest_filled_state_percent": {"S 3p": 96, "Pa 5f": 2, "Pa 6d": 1, "the rest": 2}, "shares_of_the_lowest_empty_state_percent": {"Pa 5f": 85, "S 3p": 9, "Pa 6d": 2, "the rest": 5}}, "structure": {"cell": {"a": 8.846, "c": 9.708}, "sites": [["Cs", "2a", 0, 0, 0], ["Cs", "4d", 0, 0.5, 0.25], ["Pa", "2b", 0, 0, 0.5], ["S", "8i", 0.1393, 0.1393, 0.2899], ["S", "8i", 0.2171, 0.2171, 0.4802]], "relaxed_in": "r²SCAN+rVV10", "starting_structure": "a guess, made by putting other elements into another crystal's structure, and relaxing or resizing it with learned potentials"}, "ground_state": {"method": "r²SCAN+rVV10", "program": "our DFT code", "energy_above_hull_meV_per_atom": 0, "magnetic_order": "none"}, "notes_on_the_results": {"notes": ["Part of Pa 6d lies far down, among the s bands, which pull its lower mark down to −13.2 eV, and can pull its centre too, which comes out at −4.77 eV, so neither is given as a value.", "The highest energy at which Cs 5p holds most of the states is −7.75 eV, and the next band begins 2.75 eV above that."]}, "run_times": {"this_property": ["Our DFT code, r²SCAN+rVV10 single point with density of states (12 atoms, 4×4×4 k-mesh, 9×9×9 k-mesh for the density of states): 49 s on 16 vCPUs (Intel Xeon)."]}}